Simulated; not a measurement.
{"subject": "Segregation of C to the Σ11 (332)[1-10] symmetric tilt boundary of W (bcc)", "series": ["Guests at the Σ11 (332)[1-10] symmetric tilt boundary of W (bcc), in which the guest changes", "C at the grain boundaries of W (bcc), in which the boundary changes", "C at the Σ11 (332)[1-10] symmetric tilt boundary of bcc metals, in which the host changes"], "method": "Plane-wave PAW r²SCAN, at a cutoff of 390 eV, with no spin–orbit coupling, zero-point energy or entropy. The periodic cell has 152 sites and one guest for every 0.94 nm² of the boundary, 10.4 Å from its images. Its size is fixed, and its second boundary, whose atoms are held, is 13.1 Å away. The learned potential PET-MAD proposed forms at the boundary from 60 starts. r²SCAN relaxed 7 of those forms, mostly the likeliest to be lowest. The perfect crystal, in a cell of 128 sites, was searched likewise. The starts had the guest both on sites and in holes, and an atom that it replaces goes to the perfect crystal. A guest beside a vacancy wasn't tried, and a large one may lie lower there. Relaxations ran to 0.015 eV/Å, looser than the program's default, on 4 k-points with a Gaussian smearing of 0.25 eV. Each energy is a single point on 21 k-points, at a smearing of 0.15 eV, with a search for lower electronic states, extrapolated to no smearing. In those the program solves a few k-points and interpolates to the rest, which isn't its default, and the search's trials take a coarser mesh. The other cells' meshes are about as dense. The other methods are such single points on r²SCAN's lowest structures, scaled to their own volume of W: PBEsol (390 eV, lengths × 0.9952) and RPBE (390 eV, lengths × 1.0091). Neighbours are an element's atoms up to 1.25 times as far as its nearest. A segregation energy is a form's energy less that of the guest's lowest form in the perfect crystal, so a negative one means that the boundary binds it. Whether the guest would dissolve or precipitate isn't tested.", "known_errors": "In our tests on 14 cases in metals, twice the area moved the lowest segregation energy by 0.04 eV on average (6% of the mean size, and at most 0.20 eV), and the change in the work of separation by 0.05 eV on average (5% of the mean size, and at most 0.39 eV). Harder searches on other potentials found a form over 0.05 eV lower, in the bulk or at the boundary, in none of 40 random cases, and on the faces in 1 of 40.", "lab_check": "This sort missed its lab check, of segregation energies in metals. Differences between guests' enthalpies in one metal were off by 0.43 eV, or 139% of their measured size. The median of three of our higher-energy boundaries stood for a polycrystal. Ours is the lowest site's energy at 0 K, while a measurement is made hot, and averages over many sites.", "clean_boundary": {"method": "r²SCAN", "crystal": "bcc", "sigma": 11, "disorientation_deg": 50.48, "energy_J_m2": 2.578, "excess_volume_A": 0.26, "work_of_separation_J_m2": 5.22, "roomiest_hole_radius_A": 2.06, "roomiest_hole_radius_in_the_bulk_A": 1.77, "repeat_in_coincidence_cells": 1, "found_by": "A search of 6,143 trials on interatomic potentials, ranked by the learned PET-MAD, varied the grains' slide, the boundary's number of atoms and its repeat, at the crystal's composition. r²SCAN relaxed the lowest candidates, and this is the lowest of those that ended soundly, or the simplest that ties with it. Another form lies within 3% of its energy."}, "in_the_perfect_crystal": [{"form": "interstitial", "r²SCAN": {"nearest_site_of_the_clean_cell_A": 1.58, "guest_to_neighbours_A": {"W": [1.93, 1.93, 2.2, 2.2, 2.2, 2.2]}, "guest_Voronoi_volume_A3": 9.3, "largest_move_of_the_host_A": 0.35, "guest_Bader_charge_e": -1.72}}, {"form": "in place of W", "r²SCAN": {"site_without_the_guest": {"neighbours": "14 W at a mean 2.92 Å", "Voronoi_volume_A3": 15.9}, "guest_off_that_site_A": 1.31, "guest_to_neighbours_A": {"W": [2.12, 2.14, 2.14, 2.14, 2.14]}, "guest_Voronoi_volume_A3": 13.2, "largest_move_of_the_host_A": 0.26, "guest_Bader_charge_e": -1.48, "above_the_lowest_eV": 1.44}}], "at_the_boundary": [{"form": "interstitial, 0.7 Å from the plane", "such_places_per_nm2": 8.49, "r²SCAN": {"nearest_site_of_the_clean_cell_A": 1.98, "guest_to_neighbours_A": {"W": [2.09, 2.1, 2.11, 2.12, 2.19, 2.21]}, "guest_Voronoi_volume_A3": 10.1, "largest_move_of_the_host_A": 0.14, "guest_Bader_charge_e": -1.69, "segregation_energy_eV": -2.8}}, {"form": "interstitial, 0.7 Å from the plane", "such_places_per_nm2": 8.49, "r²SCAN": {"nearest_site_of_the_clean_cell_A": 1.85, "guest_to_neighbours_A": {"W": [2.08, 2.09, 2.15, 2.16, 2.17, 2.19]}, "guest_Voronoi_volume_A3": 10.3, "largest_move_of_the_host_A": 0.24, "guest_Bader_charge_e": -1.68, "segregation_energy_eV": -2.7}}, {"form": "interstitial, 2.0 Å from the plane", "such_places_per_nm2": 8.49, "r²SCAN": {"nearest_site_of_the_clean_cell_A": 1.39, "guest_to_neighbours_A": {"W": [2.08, 2.1, 2.13, 2.15, 2.16, 2.22]}, "guest_Voronoi_volume_A3": 10.2, "largest_move_of_the_host_A": 0.78, "guest_Bader_charge_e": -1.68, "segregation_energy_eV": -2.55}}, {"form": "interstitial, 0.6 Å from the plane", "such_places_per_nm2": 8.49, "r²SCAN": {"nearest_site_of_the_clean_cell_A": 1.58, "guest_to_neighbours_A": {"W": [2.03, 2.08, 2.08, 2.08, 2.09]}, "guest_Voronoi_volume_A3": 11.2, "largest_move_of_the_host_A": 0.5, "guest_Bader_charge_e": -1.55, "segregation_energy_eV": -2.55}}, {"form": "interstitial, 2.0 Å from the plane", "such_places_per_nm2": 8.49, "r²SCAN": {"nearest_site_of_the_clean_cell_A": 1.43, "guest_to_neighbours_A": {"W": [2.07, 2.09, 2.14, 2.17, 2.18, 2.19]}, "guest_Voronoi_volume_A3": 10.3, "largest_move_of_the_host_A": 0.85, "guest_Bader_charge_e": -1.68, "segregation_energy_eV": -2.49}}, {"form": "interstitial, 1.9 Å from the plane", "such_places_per_nm2": 8.49, "r²SCAN": {"nearest_site_of_the_clean_cell_A": 1.41, "guest_to_neighbours_A": {"W": [2.07, 2.07, 2.09, 2.11, 2.12]}, "guest_Voronoi_volume_A3": 11.6, "largest_move_of_the_host_A": 0.82, "guest_Bader_charge_e": -1.53, "segregation_energy_eV": -1.97}}], "lowest_form": {"segregation_energy_eV": {"r²SCAN": -2.8, "PBEsol": -2.77, "RPBE": -2.59}, "agreement": "The methods agree on the sign. In r²SCAN, PBEsol and RPBE the boundary binds the guest. They span 0.21 eV, or 7% of the largest."}, "cohesion": {"method": "The cell is parted at the weakest cut that was found for the clean boundary (others may be as weak) by 13 Å of vacuum, with a dipole correction, and relaxed. The change in the work of separation is the guest's energy on the faces less that in its lowest form at the boundary (Rice and Wang's measure), so a positive one strengthens it and a negative one embrittles it. This is ideal brittle parting, with no plasticity, and it matters only as far as the guest gathers there. r²SCAN relaxed 3 of the potential's forms on the faces.", "lab_check": "This sort passed its lab check, of the sign of a guest's effect on cohesion in metals. Most of those measurements are loose, and the size of the change is unchecked.", "with_the_guest_in_its_lowest_form_on_or_just_under_either_face": {"form": "added, 0.4 Å beyond the outermost plane of a face", "r²SCAN": {"guest_to_neighbours_A": {"W": [2.06, 2.07, 2.07, 2.22]}, "largest_move_of_the_host_A": 0.35, "guest_Bader_charge_e": -1.39, "change_in_work_function_eV": 0.08, "segregation_energy_eV": -2.12}, "change_in_work_of_separation_eV_per_guest": {"r²SCAN": 0.69, "PBEsol": 0.8, "RPBE": 0.62}, "at_this_coverage": {"r²SCAN": {"J_m2": 0.12, "percent_of_the_clean_work": 2.2}}, "agreement": "The methods agree on the sign. In r²SCAN, PBEsol and RPBE it raises the work of separation of the boundary. They span 0.18 eV, or 23% of the largest."}, "with_the_guest_left_where_that_cut_finds_it": {"form": "added, in the outermost plane of a face", "r²SCAN": {"guest_to_neighbours_A": {"W": [2.08, 2.12, 2.13, 2.19]}, "largest_move_of_the_host_A": 0.27, "guest_Bader_charge_e": -1.38, "change_in_work_function_eV": 0.04, "segregation_energy_eV": -2.1}, "change_in_work_of_separation_eV_per_guest": {"r²SCAN": 0.71, "PBEsol": 0.79, "RPBE": 0.65}, "at_this_coverage": {"r²SCAN": {"J_m2": 0.12, "percent_of_the_clean_work": 2.3}}, "agreement": "The methods agree on the sign. In r²SCAN, PBEsol and RPBE it raises the work of this parting, which isn't the easiest. They span 0.14 eV, or 18% of the largest."}}, "structure": {"about": "The lowest form at the boundary, relaxed in r²SCAN, in Å, from the guest outwards. The boundary is normal to z.", "cell": [[8.963, 5.255, 0.0], [-8.963, 5.255, 0.0], [0.0, 0.0, 26.196]], "atoms": "C 0.00 0.00 0.00; W -1.03 0.57 1.73; W 1.31 -0.93 1.36; W 1.53 -0.67 -1.30; W -0.83 0.82 -1.77; W 1.31 1.75 0.04; W -0.87 -1.99 -0.38; W -3.11 -0.60 -1.23; W -0.89 3.29 -0.35; W 1.20 2.01 2.61; W -3.09 1.79 0.05; W -0.82 -1.55 -3.16; W -3.27 -0.85 1.33; W 1.42 2.27 -2.52; W 1.37 -3.47 0.04; W -1.04 -1.80 3.17; W 3.47 0.59 1.71; W 1.19 -0.36 3.91; W 1.42 -0.12 -3.88; W 3.66 0.84 -1.79; W 1.42 -3.01 -2.53; W 3.64 -2.07 -0.33; W 1.18 -3.27 2.62; W -3.07 2.28 -2.52; W -3.32 2.02 2.60; W 1.22 4.39 1.34; W -1.06 1.08 4.52; W -0.81 1.31 -4.52; W -1.06 3.45 3.16; W -0.83 -4.42 -1.80; W -3.05 -0.12 -3.86; W -0.82 3.70 -3.15; W -3.07 -2.98 -2.52; W 3.43 -1.79 3.18; W 3.68 -1.56 -3.17; W -3.30 -0.36 3.89; W -3.29 -3.23 2.61; W -5.31 0.84 -1.79; W -5.36 -2.07 -0.31; W 3.43 1.07 4.53; W -5.51 0.56 1.70; W 5.70 -0.84 1.33; W 1.18 2.50 5.24; W 1.43 -2.51 -5.20; W 3.67 1.31 -4.52; W -0.81 -1.08 -5.88; W 1.18 -2.76 5.24; W 1.43 2.75 -5.20; W 5.90 -0.59 -1.22; W -0.81 -3.95 -4.52; W -1.06 -1.32 5.89; W 5.86 1.79 0.05; W -1.06 -4.19 4.52; W -5.31 -1.55 -3.15; W -3.05 -2.51 -5.19; W -3.05 2.75 -5.20; W -5.53 -1.79 3.18; W 1.18 0.12 6.57; W -3.30 2.50 5.24; W 1.44 0.36 -6.55; W -3.30 -2.75 5.24; W 5.67 -0.36 3.89; W 3.42 -1.32 5.89; W 3.68 -1.07 -5.88; W 5.91 -0.12 -3.86; W -5.29 1.31 -4.52; W -1.06 3.94 5.88; W -3.04 0.36 -6.55; W -5.54 1.07 4.53; W -0.80 4.18 -5.87; W -3.31 0.12 6.57; W -1.07 1.55 7.24; W -0.80 1.79 -7.23; W -7.55 -0.61 -1.21; W -5.28 -1.08 -5.87; W -0.80 -3.47 -7.23; W 7.94 0.57 1.67; W 3.42 1.55 7.24; W -5.54 -1.32 5.89; W -1.07 -3.71 7.24; W 1.44 -2.03 -7.88; W 3.68 1.79 -7.23; W 1.17 -2.27 7.92; W -7.54 -0.13 -3.86; W 1.17 2.98 7.92; W 1.44 3.23 -7.88; W -0.79 -0.60 -8.59; W 5.66 0.12 6.57; W -3.04 -2.03 -7.88; W -1.07 -0.84 8.60; W -7.78 -0.37 3.89; W 5.92 0.36 -6.55; W -3.31 -2.27 7.92; W -3.04 3.23 -7.88; W -3.31 2.98 7.92; W -5.28 1.79 -7.23; W -5.55 1.55 7.24; W 3.42 -0.84 8.60; W 1.17 0.60 9.25; W 1.44 0.83 -9.22; W 3.69 -0.60 -8.60; W -1.07 4.42 8.60; W -3.04 0.83 -9.22; W -0.79 4.65 -8.60; W -3.31 0.60 9.25; W -7.52 0.35 -6.55; W -5.27 -0.60 -8.59; W -7.79 0.11 6.57; W -1.07 2.03 9.96; W -0.79 2.27 -9.95; W -5.55 -0.84 8.60; W -0.79 -2.98 -9.95; W -1.07 -3.23 9.96; W 1.47 -1.54 -10.51; W 3.41 2.03 9.97; W 1.18 -1.79 10.59; W 3.69 2.27 -9.95; W 5.65 0.60 9.25; W 5.92 0.83 -9.22; W 3.41 -3.23 9.97; W 3.69 -2.99 -9.95; W -3.02 -1.54 -10.51; W 1.18 3.46 10.59; W 1.47 3.71 -10.51; W -3.31 -1.79 10.59; W -1.07 -0.36 11.32; W -0.83 -0.10 -11.41; W 3.41 -0.36 11.32; W -7.52 0.83 -9.22; W 1.42 1.32 -11.78; W 1.16 1.08 11.88; W 3.65 -0.10 -11.41; W -7.79 0.60 9.25; W 5.66 -1.79 10.59; W 5.95 -1.54 -10.51; W -3.07 1.32 -11.78; W -3.32 1.08 11.88; W 1.42 -3.93 -11.78; W -5.31 -0.10 -11.41; W -5.56 -0.36 11.32; W 1.16 -4.17 11.88; W -1.03 2.53 12.78; W -1.03 -2.72 12.78; W 1.21 -1.30 -13.05; W 5.64 1.08 11.88; W 5.90 1.32 -11.78; W 3.45 2.53 12.78; W 3.45 -2.72 12.78; W -3.28 -1.30 -13.05; W 1.21 3.95 -13.05; W 7.89 -0.36 11.32; W 8.13 -0.10 -11.41; W 5.69 -1.30 -13.05"}, "run_times": ["relaxations with the learned potential PET-MAD, which propose the guest's sites, 4 runs (128 to 152 atoms): 58 to 237 s each on 16 vCPUs (AMD EPYC, Intel Xeon).", "r²SCAN relaxation, 17 runs (128 to 153 atoms): 101 to 610 s each on 8 vCPUs (AMD EPYC, Intel Xeon).", "r²SCAN single point, with a search for lower electronic states, in the DFT code, 2 runs (128 to 152 atoms): 259 to 898 s each on 16 vCPUs (AMD EPYC).", "r²SCAN single point, with a search for lower electronic states, in the DFT code, 2 runs (128 to 129 atoms): 32 to 33 s each on one H200.", "PBEsol stresses of the perfect crystal, for its lattice, in the DFT code (1 atoms): 4 s on 16 vCPUs (AMD EPYC).", "PBEsol single point, with a search for lower electronic states, in the DFT code, 6 runs (129 to 153 atoms): 13 to 43 s each on one H100.", "PBEsol single point, with a search for lower electronic states, in the DFT code (128 atoms): 15 s on one H200.", "RPBE stresses of the perfect crystal, for its lattice, in the DFT code (1 atoms): 5 s on 16 vCPUs (AMD EPYC).", "RPBE single point, with a search for lower electronic states, in the DFT code, 2 runs (128 to 129 atoms): 14 to 19 s each on one H200.", "r²SCAN single point, with a search for lower electronic states, in the DFT code, 10 runs (152 to 153 atoms): 37 to 102 s each on one H100.", "RPBE single point, with a search for lower electronic states, in the DFT code, 5 runs (152 to 153 atoms): 28 to 42 s each on one H100.", "r²SCAN relaxation, 2 runs (152 atoms): 16 s each on one H100.", "r²SCAN relaxation, 4 runs (151 to 153 atoms): 517 to 685 s each on 16 vCPUs (AMD EPYC 9755)."]}